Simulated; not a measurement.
{"reaction": "CoCp2 + HCl → CoCpCl + CpH", "what": "Protolysis in the gas: the Cl of HCl takes the place of Cp on Co, and that leaves with its H.", "abbreviations": {"CpH": "cyclopentadiene, C5H6", "Cp": "cyclopentadienyl, C5H5"}, "about": "One reaction of two uncharged molecules in the gas. The first is a precursor for atomic layer or chemical vapour deposition, a fragment of one or the product of its earlier exchanges, and the other a co-reactant, etchant, by-product or radical that it may meet. Such reactions run where doses overlap, and are only analogues of those on a surface. The reaction was listed by rule, so the same pair may react faster in another way, and its molecules may never have been made. Each is taken as a monomer, though some, such as BH3 and many of Al's, dimerise. Formulas show which atoms are joined, and no multiple bonds.", "method": {"program": "PySCF 2.15.1, in Gaussian basis sets with density fitting. Elements beyond Kr have scalar-relativistic core potentials, and lighter ones no relativity.", "search": "The learned potential OrbMol-v2 searched each molecule's shapes, conformers and spins. It sought the path from random guesses with the bonds half made, and by drawing the free molecules together, and followed each saddle down on both sides. Isomers of one complex are taken to interconvert freely.", "structures": "The lowest few forms of each molecule and the lowest path's saddles were relaxed in ωB97X-D3(BJ), in def2-TZVP with def2-SVP on C and H. So were that path's intermediates, and the reactants' complex and the deepest one where the potential binds them by over 34 kJ/mol, in one whole spin. That functional also gave the harmonic vibrations (by finite differences), the dipoles, the Mayer bond orders and the Hirshfeld charges, whose free atoms are spherical, spin-restricted Hartree–Fock ones.", "energies": "Single points on those structures in def2-TZVPD, with no counterpoise correction. ωB97M-V is the main method, and each molecule has the spin that is lowest in it. Open shells are unrestricted, and so is a singlet saddle, pair's complex or molecule with a partly filled d shell, where ωB97X-D3(BJ) finds that lower. Those states were tested for stability only in that functional, from which the others start. The d⁰ molecules of Cr, Ru and Os were tested too, unless a doubt says otherwise, but are taken as open shells only where all four functionals prefer that by 8 kJ/mol or more, since exact exchange favours it. Other singlet molecules are restricted and untested. r²SCAN has no exact exchange, and usually puts barriers too low. Spin–orbit coupling is left out, but for the levels of free O, OH and halogen atoms, which are from separate first-order PBE0 runs in our DFT code.", "thermal_terms": "Ideal gases at 1 bar, of rigid rotors with unscaled harmonic vibrations, each in one conformer. The entropy of modes under about 100 cm⁻¹ is damped by Grimme's formula. All the methods share these terms.", "rates": "Transition-state theory from the free reactants over each saddle, with Eckart's tunnelling. That is in series with their meeting, as hard spheres 5 Å across, and with the products' parting, by detailed balance with such a meeting (or for a single product, with its falling apart at kT/h). They're forward rates, in the limit of high pressure, with any complex in a steady state. An error of 10 kJ/mol changes one eightfold at 300 °C. The shared entropies' error can be tenfold too, and isn't in the spread."}, "known_errors": ["Against measurements on small molecules, ωB97M-V missed three of our five marks. Its reaction enthalpies are off by 7 kJ/mol on average (8%) in 27 cases with no transition metal, which passed, and by 20 (24%) in 14 with one, which missed. Its 16 rates of abstraction are off threefold on average, which passed. Its 12 other rates are off twentyfold, and their changes between like cases by 106%, which missed. The worst are its only two of transition metals: Ti(NMe2)4 with NH3 is ten million times too slow, for no known reason, and Fe(CO)4 with H2, which changes spin, 20,000 times too fast. Its 20 activation energies are off by 7 kJ/mol (42%), which missed. In that order CCSD(T), which lacks that Ti case, is off by 6%, 16%, elevenfold, eightfold and 21%. Four more cases have no calculated rate. Nearly all the rates are of silanes and germanes, and none is of Mo, W, Ru, Rh or Ir, nor of an exchange between centres, a silylation, an addition to an oxo or a transfer of O.", "In 47 random cases with a rate, most of them small, a separate search from other random starts gave one over ten times higher in 1 (2%), by 300,000 times, and over ten times lower in 2.", "DFT refines only the potential's lowest saddle for a stage, unless that fails. "], "molecules": {"CoCp2": {"spin": "doublet", "other_spins_over_it_kJ_mol": {"quartet": {"ωB97M-V": 6.2, "PW6B95-D3(BJ)": 14.9, "PBE0-D3(BJ)": 9.6, "r²SCAN-D4": 52.0}}, "reacting_bonds": ["Co–C 2.08 Å, order 0.49; summed over that group's 5 donor atoms, 2.18"], "charges_e": ["Co +0.12"], "dipole_D": 0.0, "symmetry_number": 10}, "HCl": {"spin": "singlet", "reacting_bonds": ["H–Cl 1.28 Å, order 0.99"], "dipole_D": 1.26, "symmetry_number": 1}, "CoCpCl": {"spin": "quartet", "reacting_bonds": ["Co–Cl 2.13 Å, order 1.04"], "charges_e": ["Co +0.32"], "dipole_D": 3.73, "symmetry_number": 5}, "CpH": {"spin": "singlet", "reacting_bonds": ["H–C 1.11 Å, order 0.92"], "dipole_D": 0.49, "symmetry_number": 2}}, "reaction_enthalpy_at_298_K_kJ_mol": {"ωB97M-V": -6.3, "PW6B95-D3(BJ)": 6.8, "PBE0-D3(BJ)": -5.6, "r²SCAN-D4": 42.7, "range": "49.0 kJ/mol, 319% of their mean size", "signs": "differ"}, "of_which_zero_point_kJ_mol": 8.9, "reaction_entropy_at_298_K_J_mol_K": 53.0, "ωB97M-V_reaction_free_energy_at_1_bar_kJ_mol": {"100 °C": -26.0, "200 °C": -30.9, "300 °C": -35.6, "400 °C": -40.1}, "paths": [{"whole_spin": "doublet", "tries": 208, "path": "The lowest found. A lower one may exist.", "stages": [{"saddle_between": "the reactants' complex and the products' complex, by descents in DFT", "imaginary_mode_cm-1": "55i", "enthalpy_over_the_free_reactants_at_298_K_kJ_mol": {"ωB97M-V": 101.1, "PW6B95-D3(BJ)": 99.3, "PBE0-D3(BJ)": 91.3, "r²SCAN-D4": 70.4, "range": "30.7 kJ/mol, 34% of their mean size", "signs": "agree"}, "of_which_zero_point_kJ_mol": 16.4, "entropy_at_298_K_J_mol_K": -143.3, "parting": ["Co–C 2.05 Å, order 0.48; summed over that group's 5 donor atoms, 2.09", "H–Cl 2.25 Å, order 0.15"], "forming": ["Co–Cl 3.55 Å, order 0.09", "H–C 1.12 Å, order 0.82"], "charge_on_the_first_reactants_atoms_e": 0.59, "spin_on_them": 0.98, "structure_Å": "Co 0.00 0.00 0.00; C 1.12 0.89 -1.47; H 2.08 1.37 -1.25; C -0.13 1.50 -1.42; H -0.31 2.55 -1.20; C -1.18 0.54 -1.92; H -1.59 0.81 -2.91; C -0.42 -0.76 -1.93; H -0.92 -1.72 -2.08; C 0.94 -0.52 -1.78; H 1.73 -1.27 -1.81; C -0.45 -1.39 1.43; H -0.97 -2.32 1.18; C 0.97 -1.16 1.48; H 1.75 -1.90 1.28; C 1.18 0.20 1.75; H 2.14 0.72 1.80; C -0.12 0.82 1.87; H -0.30 1.88 2.07; C -1.12 -0.18 1.76; H -2.20 -0.06 1.73; Cl -3.26 -1.33 -0.41; H -2.09 0.40 -1.27"}], "lowest_complexes_found": [{"what": "the products' complex", "enthalpy_over_the_free_reactants_at_298_K_kJ_mol": {"ωB97M-V": -25.7, "PW6B95-D3(BJ)": -17.0, "PBE0-D3(BJ)": -29.8, "r²SCAN-D4": -38.5, "range": "21.5 kJ/mol, 77% of their mean size", "signs": "agree"}, "entropy_at_298_K_J_mol_K": -132.3, "parting": ["Co–C 2.12 Å, order 0.52; summed over that group's 5 donor atoms, 1.04", "H–Cl 4.90 Å, order 0.00"], "forming": ["Co–Cl 2.18 Å, order 0.91", "H–C 1.10 Å, order 0.92"], "charge_on_the_first_reactants_atoms_e": 0.26, "spin_on_them": 0.97}]}, {"whole_spin": "quartet", "tries": 160, "path": "The lowest found, which DFT didn't confirm whole, so it has no rate. A lower one may exist.", "stages": [{"no_saddle_in_DFT": "The potential has one between the reactants' complex and the products' complex. DFT converged no saddle from it.", "electronic_energy_of_the_potentials_saddle_over_the_free_reactants_kJ_mol": {"ωB97M-V": 40.4, "PW6B95-D3(BJ)": 43.5, "PBE0-D3(BJ)": 21.6, "r²SCAN-D4": 61.0, "range": "39.4 kJ/mol, 95% of their mean size", "signs": "agree"}}]}], "rates": {"whole_spin": "doublet", "caution": "Some of these results are doubtful; see the notes after them.", "°C": [100, 200, 300, 400], "log10_rate_constant_cm3_per_molecule_and_s": {"ωB97M-V": [-28.1, -24.9, -22.8, -21.3], "PW6B95-D3(BJ)": [-27.8, -24.7, -22.7, -21.2], "PBE0-D3(BJ)": [-26.7, -23.8, -21.9, -20.6], "r²SCAN-D4": [-23.8, -21.5, -20.0, -19.0], "range": [4.3, 3.4, 2.8, 2.3]}, "ωB97M-V_log10_chance_per_collision": [-18.7, -15.5, -13.5, -12.1], "ωB97M-V_limited_at_300_°C_by": "a saddle", "ωB97M-V_tunnelling_factor_at_the_highest_saddle": [1.0, 1.0, 1.0, 1.0], "notes_on_the_results": {"caution": ["The quartet path has no rate, and may lie lower, so the real rate may be far higher than the one given."]}}, "doubts": ["Some of these results are doubtful; see the notes after them."], "notes_on_the_results": {"doubts": ["DFT didn't confirm the potential's lowest saddle for a stage of the doublet path, so the one given is from its next, which was up to 39 kJ/mol higher.", "On the potential the quartet saddle's descent towards the reactants stops in a strained form, about 44 kJ/mol over them. The way between the two wasn't sought, so the barrier may be higher.", "The rate is the doublet path's, which the products in their lowest spins can reach only by a change of spin. That crossing wasn't calculated, and can make it far slower, unless they can first form in that spin at little cost.", "The quartet path has no rate, and may lie lower, so the real rate may be far higher than the one given."]}, "run_times": ["search over shapes, conformers and spins, with the learned potential OrbMol-v2, 4 runs (2 to 21 atoms): 10 to 168 s each on 4 vCPUs (AMD EPYC, Intel Xeon).", "ωB97X-D3(BJ) relaxations and vibrations, and single points in four functionals, in PySCF, 2 runs (12 to 21 atoms): 1,478 to 5,357 s each on 8 vCPUs (AMD EPYC, Intel Xeon).", "ωB97X-D3(BJ) relaxations and vibrations, and single points in four functionals, in PySCF, 2 runs (2 to 11 atoms): 8 to 154 s each on 4 vCPUs (AMD EPYC).", "search for a reaction's path, with the learned potential OrbMol-v2, 4 runs (23 atoms): 915 to 1,065 s each on 16 vCPUs (AMD EPYC, Intel Xeon).", "ωB97X-D3(BJ) saddle search and vibrations, and single points in four functionals, in PySCF, 2 runs (23 atoms): 19,481 to 27,115 s each on 8 vCPUs (AMD EPYC).", "ωB97X-D3(BJ) descents from a saddle, in PySCF (23 atoms): 8,513 s on 8 vCPUs (Intel Xeon).", "ωB97X-D3(BJ) relaxation of a complex, its vibrations, and single points in four functionals, in PySCF (23 atoms): 6,936 s on 8 vCPUs (AMD EPYC)."]}